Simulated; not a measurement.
{"title": "Diffusion of He through ZrN, as an interstitial", "series": ["He in conducting nitrides, between the sites", "Light impurities in ZrN, between the sites"], "method": "Plane-wave PAW DFT in VASP 6.6.1, in a neutral periodic cell of the ideal crystal, of fixed size, with no spin–orbit coupling. The supercells have no spin, though PBEsol tested the guest's main structures for a moment. The learned potentials PET-MAD-S 1.6 and PET-OMAD-S 1.0 proposed structures and shaped the optimiser's steps, and give none of the values. r²SCAN relaxed them with quicker settings: a coarse 2×2×2 k-mesh, a smearing of 0.2 eV, a cutoff of 400 eV, and softer PAW datasets, some with fewer semicore shells. Those also gave the guest's force constants, by central differences with the host held still. Its final energies are single points at 500 eV, with the recommended or harder datasets, on a 6×6×6 mesh in the coarse mesh's density (Harris's energy), extrapolated from a smearing of 0.1 eV to none. For those each structure was given any symmetry that it had within 0.1 Å, and stretched to those datasets' lattice, which was relaxed at 800 eV. r²SCAN+rVV10, PBEsol and RPBE gave single points at those structures on the coarse mesh, stretched to each one's own lattice (for r²SCAN+rVV10 only to first order, by the pressure), and take r²SCAN's correction for the mesh and its force constants. Each relaxed its own gases and elements.", "search": "Between them the potentials found 8 forms and tried 26 paths. r²SCAN's runs on those that could matter numbered 2 for single points, 1 for relaxations and 1 for searches for saddles. Each new saddle that converged was followed down to its ends. Twenty random cases were searched again, harder and from another seed but with the same potentials. They gave no path that was over 0.02 eV (1%) lower. The guest may push out a host atom that stays near, but the crystal has no other defect. In a real film, grain boundaries are often much faster than the lattice.", "definitions": "A migration barrier is the highest saddle of the lowest path found on which the guest can travel without end in those directions, over its lowest form. Directions are on the conventional cell's three axes. The diffusivity is a lone interstitial's, from harmonic transition-state theory for each hop found, summed over the crystal's network of them. It counts only the guest's own vibrations, and leaves out the host's, tunnelling, recrossing, expansion, melting and changes of phase. The theory fails where a barrier is under a few kT, and an error of 0.1 eV is 0.75 decades at 400 °C. The activation energy and D₀ are those of the tangent to ln D against 1/kT. The permeability is the interstitials' steady flux times a film's thickness, with 1 bar of each named gas on one side and no guest on the other. It assumes a dilute solution, surfaces in equilibrium with the gases, and that no compound of the guest forms, so under a reactive gas it's only a coefficient, to be scaled down to the guest's real activity. A relaxation volume is the defect's swelling of the crystal at a fixed shape: the rise in the cell's pressure times its volume, over the bulk modulus for an even scaling of the perfect crystal. A free crystal's can differ much where the crystal is anisotropic or its atoms shift under pressure, and a small one even in sign. The strain energy is roughly what the even swelling would release, and hasn't been taken off.", "known_errors": "We found no sound measurement for this sort of guest and host, so these values are unchecked. In tests, a still finer mesh moved barriers by up to 0.04 eV (3%) in eight cases, harder datasets at 600 eV by up to 0.01 eV (1%) in six, and a self-consistent density by as much in five. The fine mesh's own correction can be 0.2 eV (about 10%), so the path that the coarse one chose may not be quite the lowest. The cell's size wasn't tested. Relaxation volumes come from the coarse mesh, and were up to 12% off for five interstitials, and probably about 20% for copper's vacancy, though one doubtful test gave 50%. A hop that seemed to lie well under the highest had only one single point, which can miss its top.", "host": {"name": "ZrN", "structure": "rock salt", "space_group": "Fm-3m (225)", "r²SCAN lattice constants, Å": [4.586, 4.586, 4.586], "r²SCAN bulk modulus, under a uniform stretch with no relaxation, GPa": 263, "supercell": "128 sites, about 13 Å or more from their images", "formation energy, eV per atom": {"r²SCAN": -1.94, "r²SCAN+rVV10": -2.03, "PBEsol": -1.94, "RPBE": -1.55}, "r²SCAN mean Bader charges, e": {"Zr": 1.96, "N": -1.96}}, "traps": "In r²SCAN, the N vacancy binds this guest by 0.81 eV. In r²SCAN, the Zr vacancy binds this guest by 3.34 eV. With vacancies in equilibrium, r²SCAN has at most about 10^-6 of the guests as interstitials at 400 °C. So a measured diffusivity would be that much lower, unless the guest moves faster with vacancies, which wasn't calculated. Such traps lower the effective diffusivity, but not the steady permeation by interstitials.", "values": {"migration barrier in all three dimensions, eV": {"static": {"r²SCAN": 1.06, "r²SCAN+rVV10": 1.09, "PBEsol": 1.07, "RPBE": 0.94}, "with zero-point energies": {"r²SCAN": 1.05, "r²SCAN+rVV10": 1.08, "PBEsol": 1.05, "RPBE": 0.93}}, "agreement": "r²SCAN, r²SCAN+rVV10, PBEsol and RPBE put the lowest static barrier from 0.94 to 1.09 eV, a spread of 14% of r²SCAN's value.", "diffusivity": {"log₁₀ D, with D in m²/s": {"100 °C": {"r²SCAN": -20.6, "r²SCAN+rVV10": -21.0, "PBEsol": -20.7, "RPBE": -19.0}, "400 °C": {"r²SCAN": -14.2, "r²SCAN+rVV10": -14.4, "PBEsol": -14.2, "RPBE": -13.3}, "800 °C": {"r²SCAN": -11.2, "r²SCAN+rVV10": -11.3, "PBEsol": -11.2, "RPBE": -10.7}}, "activation energy at 400 °C, eV": {"r²SCAN": 1.07, "r²SCAN+rVV10": 1.1, "PBEsol": 1.07, "RPBE": 0.95}, "log₁₀ D₀ at 400 °C, with D₀ in m²/s": {"r²SCAN": -6.2, "r²SCAN+rVV10": -6.2, "PBEsol": -6.2, "RPBE": -6.2}}, "log₁₀ of the permeability, in atoms m⁻¹ s⁻¹": {"under He": {"100 °C": {"r²SCAN": -53.1, "r²SCAN+rVV10": -53.2, "PBEsol": -52.7, "RPBE": -53.9}, "400 °C": {"r²SCAN": -22.2, "r²SCAN+rVV10": -22.3, "PBEsol": -22.0, "RPBE": -22.7}, "800 °C": {"r²SCAN": -7.9, "r²SCAN+rVV10": -8.0, "PBEsol": -7.8, "RPBE": -8.2}}}}, "the lowest form, in r²SCAN": {"form": "The guest lies 1.99 Å from the nearest site, which is one of N.", "guest's nearest atoms' distances, Å": {"N": [2.06, 2.06, 2.06, 2.06], "Zr": [2.1, 2.1, 2.1, 2.1]}, "guest's Bader charge, e": -0.11, "guest's Bader volume, Å³": 3.4, "quanta of the guest's vibrations, meV": [89, 89, 89], "relaxation volume, Å³": 5.1, "strain energy of the fixed cell, eV": 0.01, "atoms around the guest (x y z from it, Å)": "N -1.19 -1.19 -1.19; N -1.19 1.19 1.19; N 1.19 -1.19 1.19; N 1.19 1.19 -1.19; Zr -1.21 -1.21 1.21; Zr -1.21 1.21 -1.21; Zr 1.21 -1.21 -1.21; Zr 1.21 1.21 1.21"}, "the highest saddle for travel in all three dimensions, in r²SCAN": {"on a hop in which": "the guest moves 2.29 Å", "form": "The guest lies 1.62 Å from the nearest site, which is one of N.", "guest's nearest atoms' distances, Å": {"Zr": [1.86, 1.86], "N": [1.88, 1.88]}, "guest's Bader charge, e": -0.11, "guest's Bader volume, Å³": 3.6, "quanta of the guest's vibrations across the path, meV": [120, 122], "relaxation volume, Å³": 7.8, "strain energy of the fixed cell, eV": 0.03, "atoms around the guest (x y z from it, Å)": "Zr -1.32 1.32 0.00; Zr 1.32 -1.32 0.00; N -1.33 -1.33 0.00; N 1.33 1.33 0.00; N -1.14 1.14 2.27; N 1.14 -1.14 2.27; N 1.14 -1.14 -2.27; N -1.14 1.14 -2.27; Zr -1.17 -1.17 2.27; Zr -1.17 -1.17 -2.27; Zr 1.17 1.17 2.27; Zr 1.17 1.17 -2.27"}, "path": {"about": "These hops can be repeated without end, with any steps between forms that differ by under 0.35 Å, which are taken to have no barrier and aren't listed. Energies here are r²SCAN's with the quicker settings, which can be 0.1 eV or more off, over form A, which is the lowest. A form with no energy wasn't fully relaxed in DFT, and its shape may be a learned potential's.", "forms": {"A": {"energy, eV": 0.0, "form": "The guest lies 1.99 Å from the nearest site, which is one of N.", "guest's nearest atoms' distances, Å": {"N": [2.06, 2.06, 2.06, 2.06], "Zr": [2.1, 2.1, 2.1, 2.1]}}}, "hops": [{"from": "A", "to": "A", "in which": "the guest moves 2.29 Å", "top, eV": 1.07}]}, "run_times": ["a perfect crystal, relaxed in r²SCAN in VASP, 3 runs (2 atoms): 53 to 218 s each on 32 vCPUs (AMD EPYC).", "a perfect crystal, relaxed in PBEsol in VASP, 2 runs (2 atoms): 59 to 96 s each on 32 vCPUs (AMD EPYC).", "a perfect crystal, relaxed in RPBE in VASP, 2 runs (2 atoms): 71 to 82 s each on 32 vCPUs (AMD EPYC).", "a perfect crystal, relaxed in r²SCAN+rVV10 in VASP, 2 runs (2 atoms): 97 to 293 s each on 32 vCPUs (AMD EPYC, Intel Xeon).", "a reference gas, relaxed in r²SCAN in VASP, with its vibrations, 2 runs (1 to 2 atoms): 48 to 351 s each on 16 vCPUs (AMD EPYC).", "a reference gas, relaxed in PBEsol in VASP, with its vibrations, 2 runs (1 to 2 atoms): 33 to 131 s each on 16 vCPUs (AMD EPYC).", "a reference gas, relaxed in RPBE in VASP, with its vibrations, 2 runs (1 to 2 atoms): 43 to 185 s each on 16 vCPUs (AMD EPYC).", "a reference gas, relaxed in r²SCAN+rVV10 in VASP, with its vibrations, 2 runs (1 to 2 atoms): 65 to 1,448 s each on 16 vCPUs (AMD EPYC).", "single points in r²SCAN and r²SCAN+rVV10 in VASP, with Bader charges by critic2, and r²SCAN's levels on the fine mesh, 3 runs (128 to 129 atoms): 3,732 to 6,910 s each on 32 vCPUs (AMD EPYC, Intel Xeon).", "a PBEsol single point in VASP, on the coarse mesh, 3 runs (128 to 129 atoms): 1,023 to 1,640 s each on 16 vCPUs (AMD EPYC).", "a RPBE single point in VASP, on the coarse mesh, 3 runs (128 to 129 atoms): 791 to 1,379 s each on 16 vCPUs (AMD EPYC, Intel Xeon).", "a search for forms and paths with the learned potential PET-MAD-S 1.6, which only proposes structures (129 atoms): 310 s on 8 vCPUs (Intel Xeon).", "a search for forms and paths with the learned potential PET-OMAD-S 1.0, which only proposes structures (129 atoms): 278 s on 8 vCPUs (AMD EPYC).", "the choice of the next runs, with any further paths from the learned potential PET-MAD-S 1.6, 3 runs: 2 s each on 4 vCPUs (AMD EPYC, Intel Xeon).", "a r²SCAN single point in VASP, to screen a proposed structure, 2 runs (129 atoms): 1,230 to 1,720 s each on 16 vCPUs (AMD EPYC, Intel Xeon).", "a r²SCAN relaxation in VASP, with the guest's force constants (129 atoms): 3,261 s on 32 vCPUs (AMD EPYC).", "a r²SCAN search for a saddle in VASP, with the guest's force constants and a descent to its ends (129 atoms): 3,705 s on 32 vCPUs (AMD EPYC).", "PBEsol single points in VASP, with and without spin, 2 runs (129 atoms): 2,256 to 2,638 s each on 16 vCPUs (AMD EPYC)."]}